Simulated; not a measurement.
{"material": "C2/m In₂Si₂O₇(110) on P6₃/mmc BN(0001)", "family": "junctions of semiconductors and insulators", "design": {"substrate": "BN", "film": "In2Si2O7", "fit": 1}, "method": "One abrupt interface between two stoichiometric slabs in vacuum, at 0 K, with the film strained to the substrate. Indices are on the axes of each space group's standard setting. Each crystal was relaxed beforehand in r²SCAN+rVV10 in VASP. The learned potential PET-MAD ranked its faces and endings, and with D3 chose the arrangement, and but for magnetic metals and some other magnets set the film's thinning and inner displacements and each slab's far face, which DFT holds as they are. r²SCAN+rVV10 in our DFT code (PAW, 480 eV, dipole correction) relaxed up to 6 Å on each side of the interface, and the same atoms of each slab alone, for up to three pairs of endings. The values are those of the pair with the highest work of separation less the cost of its two cuts, which is the potential's less what the bare slabs gain in DFT. Band edges are those of the unstrained bulk crystals in HSE06, plus any spin–orbit shift from r²SCAN in VASP, lined up by the atoms' potentials in each slab's middle, and followed to the interface along any field there.", "check_against_measurements": {"summary": "The valence offsets were compared with published measurements on 103 pairs, whatever face was measured, and the conduction offsets on 40, many of them derived from measured gaps. They were 0.91 and 0.93 eV off (root mean square). Half of the valence offsets were within 0.38 eV, but 19 missed by over 1 eV, and the worst by 3.9 eV. Sorted afterwards, those with a face that is said to be made neutral by a partly filled plane, or with a warning of a field, did no better than predicting no change, and those with a gap of over 6 eV were about 1.2 eV off. The work and the dipole are unchecked. About a fifth of the library was added after this comparison: most of its magnets, ordered alloys and semimetals, every crystal of over 24 atoms, and those with Pr, Nd or a noble gas.", "properties": {"valence offset": {"bar": "missed, with a mean error in a change of 0.92 eV, against a bar of 0.35 and 1.76 for predicting no change", "least_change_taken_as_resolved": "0.95 eV"}, "conduction offset": {"bar": "missed, with a mean error in a change of 0.70 eV, against a bar of 0.35 and 1.42 for predicting no change", "least_change_taken_as_resolved": "0.95 eV"}}}, "warnings": ["Nothing tests how far the two crystals would react in time, or whether this interface could be grown. Other faces, endings or oxygen contents can give very different values."], "substrate": {"formula": "BN", "space_group": "P6_3/mmc", "lattice_lengths_A": [2.502, 2.502, 6.471], "face": "(0001)", "cells_in_the_ending": 1, "outer_planes_before_relaxing": "BN, BN at 3.2 Å", "on_the_relaxed_bare_face": "each element's outermost atom lies at a depth of 0.0 Å for B and 0.0 Å for N", "hse06_gap_eV": 5.52, "r2scan_rvv10_gap_without_spin_orbit_coupling_eV": 4.72, "spin_orbit_coupling_included": false, "bare_ionisation_energy_eV": 6.59, "bare_electron_affinity_eV": 1.07}, "film": {"formula": "In2Si2O7", "space_group": "C2/m", "lattice_lengths_A": [6.643, 8.621, 4.704], "face": "(110)", "cells_in_the_ending": 1, "outer_planes_before_relaxing": "O₂, In at 0.4 Å, Si at 0.9 Å, O at 1.6 Å", "on_the_relaxed_bare_face": "each element's outermost atom lies at a depth of 0.0 Å for O, 0.7 Å for In and 1.0 Å for Si", "note": "The lattice lengths are the unstrained crystal's, and the bare levels the strained film's.", "hse06_gap_eV": 4.78, "r2scan_rvv10_gap_without_spin_orbit_coupling_eV": 3.6, "spin_orbit_coupling_included": true, "bare_ionisation_energy_eV": 8.82, "bare_electron_affinity_eV": 4.04}, "fit": "2 cells of In₂Si₂O₇(110) on 9 of BN(0001), with [1-12] along [5-4-10], in 48.8 Å² and 196 atoms; the film is strained by +0.3% and −4.1% in the plane and +2.1% along its normal", "values": {"valence_offset_eV": -1.97, "conduction_offset_eV": -2.71, "work_of_separation_J_per_m2": 0.33, "shortest_distance_across_A": 2.95, "interface_dipole_eV": 0.26, "alignment": "staggered (type II), with the lower conduction edge in In₂Si₂O₇ and the higher valence edge in BN"}, "standard_errors": {}, "definitions": {"valence_offset_eV": "The film's valence edge less the substrate's.", "conduction_offset_eV": "The film's conduction edge less the substrate's.", "work_of_separation_J_per_m2": "The energy to part the interface into two relaxed slabs, with the film still strained.", "shortest_distance_across_A": "The shortest distance between an atom of the substrate and one of the film.", "interface_dipole_eV": "How far joining raises the film's levels against the substrate's, from where a common vacuum level puts them."}, "search": ["the learned potential PET-MAD, with D3's dispersion, relaxed 32 placings, and has a work of separation of 0.40 J/m² for this one", "BN ends, before relaxing and in one cell of its face, in BN, BN at 3.2 Å", "In₂Si₂O₇ ends, before relaxing and in one cell of its face, in O₂, In at 0.4 Å, Si at 0.9 Å, O at 1.6 Å"], "other_endings": [], "bonding": "shortest distance across 2.95 Å (O–N, the film's atom first); contacts within 1.17 times their covalent radii and 0.7 Å of both atoms' shortest: none", "structure": {"cell_A": [[-1.251, 6.501, 0.0], [-7.507, 0.0, 0.0], [0.0, 0.0, 53.76]], "symbols": "B N B N B N B N B N B N B N B N B N B N B N B N B N B N B N B N B N B N B N B N B N B N B N B N B N B N B N B N B N B N B N B N B N B N B N B N B N B N B N B N B N B N B N B N B N B N B N B N B N B N B N B N B N B N O O In Si O O O Si In O O O O In Si O O O Si In O O O O In Si O O O Si In O O O O In Si O O O Si In O O O O In Si O O O Si In O O O O In Si O O O Si In O O O O In Si O O O Si In O O O O In Si O O O Si In O O", "substrate_atoms": 108, "positions_from_the_learned_potential_A": [[-4.99, 1.44, 7.07], [-3.74, 0.72, 7.07], [-3.76, 0.71, 10.39], [-5.01, 1.44, 10.39], [-5.0, 1.44, 13.76], [-3.75, 0.72, 13.76], [-3.75, 0.72, 17.0], [-5.0, 1.44, 17.0], [-5.01, 1.44, 20.35], [-3.75, 0.71, 20.35], [-3.78, 0.7, 23.68], [-5.03, 1.42, 23.68], [-6.24, 3.61, 7.07], [-4.99, 2.89, 7.07], [-5.01, 2.88, 10.39], [-6.27, 3.6, 10.39], [-6.26, 3.61, 13.76], [-5.0, 2.89, 13.76], [-5.0, 2.89, 17.0], [-6.26, 3.61, 17.0], [-6.26, 3.6, 20.36], [-5.01, 2.88, 20.35], [-5.04, 2.87, 23.65], [-6.29, 3.59, 23.62], [-7.49, 5.78, 7.07], [-6.24, 5.06, 7.07], [-6.27, 5.05, 10.39], [-7.52, 5.77, 10.39], [-7.51, 5.78, 13.76], [-6.26, 5.06, 13.76], [-6.26, 5.06, 17.0], [-7.51, 5.78, 17.0], [-7.51, 5.77, 20.36], [-6.26, 5.05, 20.35], [-6.28, 5.03, 23.71], [-7.54, 5.76, 23.76], [-2.49, 1.44, 7.07], [-1.23, 0.72, 7.07], [-1.26, 0.71, 10.39], [-2.51, 1.44, 10.39], [-2.5, 1.44, 13.76], [-1.25, 0.72, 13.76], [-1.25, 0.72, 17.0], [-2.5, 1.44, 17.0], [-2.5, 1.44, 20.35], [-1.25, 0.72, 20.35], [-1.28, 0.7, 23.68], [-2.53, 1.43, 23.61], [-3.74, 3.61, 7.07], [-2.49, 2.89, 7.07], [-2.51, 2.88, 10.39], [-3.76, 3.6, 10.39], [-3.75, 3.61, 13.76], [-2.5, 2.89, 13.76], [-2.5, 2.89, 17.0], [-3.75, 3.61, 17.0], [-3.75, 3.6, 20.35], [-2.5, 2.88, 20.35], [-2.54, 2.87, 23.65], [-3.78, 3.59, 23.67], [-4.99, 5.78, 7.07], [-3.74, 5.06, 7.07], [-3.76, 5.05, 10.39], [-5.01, 5.77, 10.39], [-5.0, 5.78, 13.76], [-3.75, 5.06, 13.76], [-3.75, 5.06, 17.0], [-5.0, 5.78, 17.0], [-5.0, 5.77, 20.35], [-3.75, 5.05, 20.35], [-3.78, 5.04, 23.71], [-5.04, 5.76, 23.72], [-7.49, 1.44, 7.07], [-6.24, 0.72, 7.07], [-6.27, 0.71, 10.39], [-7.52, 1.44, 10.39], [-7.51, 1.44, 13.76], [-6.26, 0.72, 13.76], [-6.26, 0.72, 17.0], [-7.51, 1.44, 17.0], [-7.51, 1.44, 20.36], [-6.26, 0.72, 20.35], [-6.29, 0.71, 23.72], [-7.54, 1.43, 23.68], [-1.23, 3.61, 7.07], [-7.49, 2.89, 7.07], [-7.52, 2.88, 10.39], [-1.26, 3.6, 10.39], [-1.25, 3.61, 13.76], [-7.51, 2.89, 13.76], [-7.51, 2.89, 17.0], [-1.25, 3.61, 17.0], [-1.25, 3.6, 20.35], [-7.51, 2.88, 20.35], [-7.53, 2.87, 23.67], [-1.28, 3.59, 23.7], [-2.49, 5.78, 7.07], [-1.23, 5.06, 7.07], [-1.26, 5.05, 10.39], [-2.51, 5.77, 10.39], [-2.5, 5.78, 13.76], [-1.25, 5.06, 13.76], [-1.25, 5.06, 17.0], [-2.5, 5.78, 17.0], [-2.5, 5.77, 20.36], [-1.25, 5.05, 20.35], [-1.29, 5.04, 23.73], [-2.53, 5.76, 23.69], [-2.46, 5.57, 46.47], [-6.32, 6.1, 46.69], [-6.25, 4.18, 45.97], [-2.06, 4.17, 45.73], [-8.11, 4.23, 44.94], [-3.16, 3.9, 44.55], [-5.64, 4.47, 43.99], [-7.3, 0.96, 43.34], [-7.52, 4.33, 42.87], [-6.9, 2.3, 42.52], [-8.45, 6.16, 42.37], [-1.48, 3.88, 41.26], [-6.09, 4.48, 41.27], [-2.44, 5.71, 40.82], [-1.38, 2.53, 40.37], [-7.44, 2.37, 39.62], [-6.87, 5.86, 39.21], [-1.91, 6.09, 38.79], [-7.98, 5.93, 38.05], [-6.91, 2.75, 37.6], [-3.27, 3.98, 37.15], [-7.87, 4.58, 37.16], [-0.89, 2.33, 35.97], [-2.37, 6.18, 35.98], [-1.85, 4.15, 35.53], [-5.16, 4.23, 35.08], [-6.85, 0.81, 34.34], [-6.27, 4.3, 33.92], [-1.32, 4.54, 33.5], [-7.38, 4.38, 32.76], [-3.18, 4.45, 32.31], [-7.05, 5.67, 31.86], [-7.27, 3.02, 31.87], [-4.68, 4.0, 30.74], [-1.86, 4.61, 30.59], [-1.23, 2.58, 30.28], [-1.45, 5.94, 29.78], [-7.48, 5.68, 29.13], [-2.45, 6.23, 28.54], [-0.64, 2.67, 28.19], [-6.69, 2.74, 27.4], [-6.87, 5.99, 27.17], [-6.82, 4.06, 26.44], [-3.19, 4.58, 26.63], [-5.58, 2.32, 46.47], [-1.94, 2.85, 46.69], [-1.87, 0.93, 45.97], [-5.19, 0.92, 45.73], [-3.74, 0.98, 44.94], [-6.28, 0.65, 44.55], [-1.26, 1.22, 43.99], [-4.17, 4.21, 43.34], [-3.14, 1.08, 42.87], [-3.77, 5.55, 42.52], [-4.07, 2.91, 42.37], [-4.61, 0.63, 41.26], [-1.71, 1.23, 41.27], [-5.57, 2.46, 40.82], [-5.75, 5.78, 40.37], [-4.32, 5.62, 39.62], [-2.49, 2.61, 39.21], [-5.04, 2.84, 38.79], [-3.6, 2.68, 38.05], [-3.78, 6.0, 37.6], [-6.39, 0.73, 37.15], [-3.49, 1.33, 37.16], [-5.27, 5.58, 35.97], [-5.49, 2.93, 35.98], [-4.98, 0.9, 35.53], [-0.78, 0.98, 35.08], [-3.72, 4.06, 34.34], [-1.9, 1.05, 33.92], [-4.44, 1.29, 33.5], [-3.0, 1.13, 32.76], [-6.31, 1.2, 32.31], [-2.67, 2.42, 31.86], [-4.14, 6.28, 31.87], [-0.3, 0.74, 30.74], [-4.99, 1.36, 30.59], [-5.61, 5.83, 30.28], [-4.57, 2.69, 29.79], [-3.11, 2.43, 29.12], [-5.58, 2.99, 28.55], [-5.01, 5.92, 28.19], [-3.56, 5.98, 27.4], [-2.5, 2.73, 27.16], [-2.43, 0.79, 26.43], [-6.31, 1.35, 26.63]], "relaxed_positions_A": [[-4.99, 1.44, 7.07], [-3.74, 0.72, 7.07], [-3.76, 0.71, 10.39], [-5.01, 1.44, 10.39], [-5.0, 1.44, 13.76], [-3.75, 0.72, 13.76], [-3.75, 0.72, 17.0], [-5.0, 1.44, 17.0], [-5.01, 1.44, 20.32], [-3.76, 0.72, 20.32], [-3.78, 0.71, 23.63], [-5.03, 1.43, 23.63], [-6.24, 3.61, 7.07], [-4.99, 2.89, 7.07], [-5.01, 2.88, 10.39], [-6.27, 3.6, 10.39], [-6.26, 3.61, 13.76], [-5.0, 2.89, 13.76], [-5.0, 2.89, 17.0], [-6.26, 3.61, 17.0], [-6.26, 3.6, 20.33], [-5.01, 2.88, 20.32], [-5.03, 2.87, 23.6], [-6.28, 3.59, 23.57], [-7.49, 5.78, 7.07], [-6.24, 5.06, 7.07], [-6.27, 5.05, 10.39], [-7.52, 5.77, 10.39], [-7.51, 5.78, 13.76], [-6.26, 5.06, 13.76], [-6.26, 5.06, 17.0], [-7.51, 5.78, 17.0], [-7.51, 5.77, 20.33], [-6.26, 5.05, 20.33], [-6.28, 5.03, 23.67], [-7.53, 5.76, 23.75], [-2.49, 1.44, 7.07], [-1.23, 0.72, 7.07], [-1.26, 0.71, 10.39], [-2.51, 1.44, 10.39], [-2.5, 1.44, 13.76], [-1.25, 0.72, 13.76], [-1.25, 0.72, 17.0], [-2.5, 1.44, 17.0], [-2.51, 1.44, 20.32], [-1.26, 0.71, 20.32], [-1.28, 0.71, 23.63], [-2.53, 1.43, 23.56], [-3.74, 3.61, 7.07], [-2.49, 2.89, 7.07], [-2.51, 2.88, 10.39], [-3.76, 3.6, 10.39], [-3.75, 3.61, 13.76], [-2.5, 2.89, 13.76], [-2.5, 2.89, 17.0], [-3.75, 3.61, 17.0], [-3.76, 3.6, 20.32], [-2.51, 2.88, 20.32], [-2.53, 2.87, 23.6], [-3.78, 3.59, 23.62], [-4.99, 5.78, 7.07], [-3.74, 5.06, 7.07], [-3.76, 5.05, 10.39], [-5.01, 5.77, 10.39], [-5.0, 5.78, 13.76], [-3.75, 5.06, 13.76], [-3.75, 5.06, 17.0], [-5.0, 5.78, 17.0], [-5.01, 5.77, 20.32], [-3.76, 5.05, 20.32], [-3.78, 5.04, 23.66], [-5.03, 5.76, 23.68], [-7.49, 1.44, 7.07], [-6.24, 0.72, 7.07], [-6.27, 0.71, 10.39], [-7.52, 1.44, 10.39], [-7.51, 1.44, 13.76], [-6.26, 0.72, 13.76], [-6.26, 0.72, 17.0], [-7.51, 1.44, 17.0], [-7.51, 1.44, 20.32], [-6.26, 0.71, 20.33], [-6.28, 0.71, 23.68], [-7.53, 1.43, 23.63], [-1.23, 3.61, 7.07], [-7.49, 2.89, 7.07], [-7.52, 2.88, 10.39], [-1.26, 3.6, 10.39], [-1.25, 3.61, 13.76], [-7.51, 2.89, 13.76], [-7.51, 2.89, 17.0], [-1.25, 3.61, 17.0], [-1.26, 3.6, 20.32], [-7.51, 2.88, 20.32], [-7.53, 2.87, 23.63], [-1.28, 3.59, 23.67], [-2.49, 5.78, 7.07], [-1.23, 5.06, 7.07], [-1.26, 5.05, 10.39], [-2.51, 5.77, 10.39], [-2.5, 5.78, 13.76], [-1.25, 5.06, 13.76], [-1.25, 5.06, 17.0], [-2.5, 5.78, 17.0], [-2.51, 5.77, 20.33], [-1.26, 5.05, 20.33], [-1.28, 5.04, 23.69], [-2.53, 5.76, 23.65], [-2.44, 5.57, 46.44], [-6.31, 6.1, 46.67], [-6.23, 4.18, 45.95], [-2.05, 4.17, 45.71], [-8.1, 4.23, 44.92], [-3.14, 3.9, 44.53], [-5.62, 4.47, 43.97], [-7.29, 0.96, 43.31], [-7.51, 4.33, 42.84], [-6.89, 2.3, 42.5], [-8.43, 6.16, 42.34], [-1.47, 3.88, 41.23], [-6.07, 4.48, 41.24], [-2.43, 5.71, 40.79], [-1.36, 2.53, 40.34], [-7.43, 2.37, 39.6], [-6.85, 5.86, 39.18], [-1.9, 6.09, 38.77], [-7.96, 5.93, 38.02], [-6.89, 2.75, 37.57], [-3.25, 3.98, 37.12], [-7.85, 4.58, 37.13], [-0.88, 2.33, 35.95], [-2.35, 6.18, 35.95], [-1.84, 4.15, 35.51], [-5.15, 4.23, 35.05], [-6.84, 0.81, 34.31], [-6.26, 4.3, 33.9], [-1.3, 4.54, 33.48], [-7.37, 4.38, 32.74], [-3.17, 4.45, 32.28], [-7.04, 5.67, 31.84], [-7.26, 3.02, 31.84], [-4.67, 3.99, 30.74], [-1.83, 4.6, 30.59], [-1.23, 2.57, 30.24], [-1.45, 5.94, 29.78], [-7.5, 5.7, 29.09], [-2.5, 6.26, 28.59], [-0.65, 2.66, 28.17], [-6.69, 2.73, 27.4], [-6.89, 5.97, 27.1], [-6.82, 4.04, 26.44], [-3.15, 4.59, 26.66], [-5.57, 2.32, 46.44], [-1.93, 2.85, 46.67], [-1.85, 0.93, 45.95], [-5.18, 0.92, 45.71], [-3.72, 0.98, 44.92], [-6.27, 0.65, 44.53], [-1.25, 1.22, 43.97], [-4.16, 4.21, 43.31], [-3.13, 1.08, 42.84], [-3.76, 5.55, 42.5], [-4.06, 2.91, 42.34], [-4.6, 0.63, 41.23], [-1.69, 1.23, 41.24], [-5.56, 2.46, 40.79], [-5.74, 5.78, 40.34], [-4.3, 5.62, 39.6], [-2.48, 2.61, 39.18], [-5.02, 2.84, 38.77], [-3.58, 2.68, 38.02], [-3.76, 6.0, 37.57], [-6.38, 0.72, 37.12], [-3.47, 1.33, 37.13], [-5.26, 5.58, 35.95], [-5.48, 2.93, 35.95], [-4.97, 0.9, 35.51], [-0.77, 0.97, 35.05], [-3.71, 4.06, 34.31], [-1.88, 1.05, 33.9], [-4.43, 1.29, 33.48], [-2.99, 1.13, 32.74], [-6.3, 1.2, 32.28], [-2.66, 2.42, 31.84], [-4.13, 6.27, 31.84], [-0.3, 0.74, 30.75], [-4.96, 1.35, 30.59], [-5.61, 5.82, 30.23], [-4.58, 2.69, 29.77], [-3.12, 2.45, 29.09], [-5.62, 3.01, 28.59], [-5.04, 5.92, 28.16], [-3.57, 5.98, 27.4], [-2.5, 2.72, 27.11], [-2.42, 0.8, 26.44], [-6.28, 1.34, 26.65]], "largest_force_eV_per_A": 0.071}, "run_times": ["structure search with the learned potential PET-MAD and D3 (196 atoms): 991 s on 16 vCPUs (AMD EPYC).", "r²SCAN+rVV10 potentials and edges of a bulk crystal in our DFT code, 2 runs (4 to 11 atoms): 3 to 7 s each on 16 vCPUs (AMD EPYC).", "HSE06 band edges of a bulk crystal in our DFT code, 2 runs (4 to 11 atoms): 4 to 8 s each on 16 vCPUs (AMD EPYC).", "r²SCAN+rVV10 relaxation of a slab in our DFT code, 3 runs (88 to 196 atoms): 38 to 410 s each on 16 vCPUs (AMD EPYC).", "r²SCAN+rVV10 single point of a slab in our DFT code, 3 runs (88 to 196 atoms): 40 to 280 s each on 16 vCPUs (AMD EPYC, Intel Xeon)."]}